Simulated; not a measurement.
{"series": "Wet etching by NH₂O⁻, with 3 further water molecules: Si–N(SiH₃)₂, with NH₂ or F on the centre", "what_changes": "the number of F groups on the centre", "about": "These values are gathered from the members' own records, and the series may have further members that aren't given here. A pair of members is compared in the methods that have both. The methods disagree on it if two put it in opposite orders, each by more than any stated margin, and it's otherwise too close to tell if one is within that margin. Signs are counted likewise. A percentage is null where the mean size is within the margin. Agreement between methods doesn't show that they're right.", "quantities": [{"quantity": "the free-energy barrier at 25 °C, in kJ/mol, as the largest rise from the separate reactants, their complex or an intermediate", "methods_and_checks": ["Each cluster is a free molecule, whose name gives the bond that breaks after a dash, or as atoms 1 and 2 of its SMILES, and one step's rate isn't a film's etch rate. The functionals' values are def2-TZVPD single points by PySCF 2.15.1, in SMD water unless another continuum is named, on B3LYP-D4's structures, which a learned potential proposed, and with B3LYP-D4's vibrations. Any CCSD(T) is Psi4 1.11's DLPNO, with MP2's correction to the basis limit and ωB97M-V's solvation. The separate reactants are the cluster alone, and the etchant with its waters, each at 1 mol/L but for water, which is pure. Every method's barrier is along the path whose top is the lowest found by ωB97M-V, though it may start from a minimum beside that path, and every method's highest free energy is on that same path, which needn't be the lowest by the other methods. These calculations missed their check against measurements. ωB97M-V's barriers are 13 kJ/mol (17%) off on average for molecules in water, and order 49 of 53 clearly different pairs rightly, but its differences are about as far off as the measured ones are large. Against films' etch rates it's 27 kJ/mol (30%) off for Si, Ge and their compounds, and 44 (54%) too low for metals' oxides. It orders only 24 of 35 clear pairs of films rightly, and wrongly makes nitride faster than silica in dilute HF, and Ge slower than Si in H₂O₂."], "members": [{"member": "Si(NH₂)₃–N(SiH₃)₂", "note": "Associative.", "ωB97M-V": 64.8, "PBE0-D3(BJ)": 67.3, "r²SCAN-D4": 60.9, "LC-ωPBE-D3(BJ)": 75.8, "ωB97M-V in C-PCM": 66.0}, {"member": "SiF₃–N(SiH₃)₂", "note": "Associative.", "ωB97M-V": 42.8, "PBE0-D3(BJ)": 50.4, "r²SCAN-D4": 41.4, "LC-ωPBE-D3(BJ)": 46.3, "ωB97M-V in C-PCM": 54.7}], "agreement": {"margin": 4.0, "all methods": {"on_each_member's_sign": {"agree": 2, "disagree": 0}, "on_each_pair's_order": {"agree": 1, "disagree": 0}}, "PBE0-D3(BJ) against ωB97M-V": {"on_each_member's_sign": {"agree": 2, "disagree": 0}, "on_each_pair's_order": {"agree": 1, "disagree": 0}, "mean_difference": 5.05, "mean_absolute_difference_as_percent_of_the_mean_size": 9.4, "mean_absolute_difference_in_changes_between_members_as_percent_of_their_mean_size": 23.2}, "r²SCAN-D4 against ωB97M-V": {"on_each_member's_sign": {"agree": 2, "disagree": 0}, "on_each_pair's_order": {"agree": 1, "disagree": 0}, "mean_difference": -2.65, "mean_absolute_difference_as_percent_of_the_mean_size": 4.9, "mean_absolute_difference_in_changes_between_members_as_percent_of_their_mean_size": 11.4}, "LC-ωPBE-D3(BJ) against ωB97M-V": {"on_each_member's_sign": {"agree": 2, "disagree": 0}, "on_each_pair's_order": {"agree": 1, "disagree": 0}, "mean_difference": 7.25, "mean_absolute_difference_as_percent_of_the_mean_size": 13.5, "mean_absolute_difference_in_changes_between_members_as_percent_of_their_mean_size": 34.1}, "ωB97M-V in C-PCM against ωB97M-V": {"on_each_member's_sign": {"agree": 2, "disagree": 0}, "on_each_pair's_order": {"agree": 1, "disagree": 0}, "mean_difference": 6.55, "mean_absolute_difference_as_percent_of_the_mean_size": 12.2, "mean_absolute_difference_in_changes_between_members_as_percent_of_their_mean_size": 48.6}}}, {"quantity": "the path's highest free energy above the separate reactants at 25 °C, in kJ/mol", "methods_and_checks": ["Each cluster is a free molecule, whose name gives the bond that breaks after a dash, or as atoms 1 and 2 of its SMILES, and one step's rate isn't a film's etch rate. The functionals' values are def2-TZVPD single points by PySCF 2.15.1, in SMD water unless another continuum is named, on B3LYP-D4's structures, which a learned potential proposed, and with B3LYP-D4's vibrations. Any CCSD(T) is Psi4 1.11's DLPNO, with MP2's correction to the basis limit and ωB97M-V's solvation. The separate reactants are the cluster alone, and the etchant with its waters, each at 1 mol/L but for water, which is pure. Every method's barrier is along the path whose top is the lowest found by ωB97M-V, though it may start from a minimum beside that path, and every method's highest free energy is on that same path, which needn't be the lowest by the other methods. These calculations missed their check against measurements. ωB97M-V's barriers are 13 kJ/mol (17%) off on average for molecules in water, and order 49 of 53 clearly different pairs rightly, but its differences are about as far off as the measured ones are large. Against films' etch rates it's 27 kJ/mol (30%) off for Si, Ge and their compounds, and 44 (54%) too low for metals' oxides. It orders only 24 of 35 clear pairs of films rightly, and wrongly makes nitride faster than silica in dilute HF, and Ge slower than Si in H₂O₂."], "members": [{"member": "Si(NH₂)₃–N(SiH₃)₂", "ωB97M-V": 64.8, "PBE0-D3(BJ)": 67.3, "r²SCAN-D4": 60.9, "LC-ωPBE-D3(BJ)": 75.8, "ωB97M-V in C-PCM": 66.0}, {"member": "SiF₃–N(SiH₃)₂", "ωB97M-V": 39.1, "PBE0-D3(BJ)": 39.3, "r²SCAN-D4": 37.8, "LC-ωPBE-D3(BJ)": 41.9, "ωB97M-V in C-PCM": 44.4}], "agreement": {"margin": 4.0, "all methods": {"on_each_member's_sign": {"agree": 2, "disagree": 0}, "on_each_pair's_order": {"agree": 1, "disagree": 0}}, "PBE0-D3(BJ) against ωB97M-V": {"on_each_member's_sign": {"agree": 2, "disagree": 0}, "on_each_pair's_order": {"agree": 1, "disagree": 0}, "mean_difference": 1.35, "mean_absolute_difference_as_percent_of_the_mean_size": 2.6, "mean_absolute_difference_in_changes_between_members_as_percent_of_their_mean_size": 8.9}, "r²SCAN-D4 against ωB97M-V": {"on_each_member's_sign": {"agree": 2, "disagree": 0}, "on_each_pair's_order": {"agree": 1, "disagree": 0}, "mean_difference": -2.6, "mean_absolute_difference_as_percent_of_the_mean_size": 5.0, "mean_absolute_difference_in_changes_between_members_as_percent_of_their_mean_size": 10.1}, "LC-ωPBE-D3(BJ) against ωB97M-V": {"on_each_member's_sign": {"agree": 2, "disagree": 0}, "on_each_pair's_order": {"agree": 1, "disagree": 0}, "mean_difference": 6.9, "mean_absolute_difference_as_percent_of_the_mean_size": 13.3, "mean_absolute_difference_in_changes_between_members_as_percent_of_their_mean_size": 31.9}, "ωB97M-V in C-PCM against ωB97M-V": {"on_each_member's_sign": {"agree": 2, "disagree": 0}, "on_each_pair's_order": {"agree": 1, "disagree": 0}, "mean_difference": 3.25, "mean_absolute_difference_as_percent_of_the_mean_size": 6.3, "mean_absolute_difference_in_changes_between_members_as_percent_of_their_mean_size": 16.0}}}]}